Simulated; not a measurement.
{"formula": "Na4EuGe2Te6", "space_group": "C2", "property": "Bader charges", "method": {"name": "r²SCAN+rVV10, with Bader's analysis of the density", "program": "our DFT code", "known_error": "In our tests on over 100 crystals, our DFT code's and VASP's mean charges of an element differed by 0.01 e in the median, and by about 0.3 e at most, in perchlorates, where our DFT code's match a calculation with all the electrons."}, "notes": ["A Bader charge is not an oxidation state: in a salt it's usually smaller, and in an alloy it also counts how the atoms share the space.", "Our own script averages the atoms' charges, and gives any maximum of the density on a bond between two like atoms of a non-metal or metalloid to those atoms.", "The values leave out spin–orbit coupling.", "The remaining notes are on the crystal's structure and ground state.", "r²SCAN can make the volume of a compound of divalent Eu 5% too small.", "r²SCAN puts europium's filled 4f states too high, so the real gap may be much wider than r²SCAN's.", "The ground state's band edges weren't searched for again with spin–orbit coupling, so its gap with that may be too wide. The ground state's two gaps alone don't show whether spin–orbit coupling has inverted the bands.", "With spin–orbit coupling a gap in r²SCAN+rVV10 is usually too narrow, unless the bands are inverted, so it needn't be nearer the real one than the gap without.", "r²SCAN+rVV10 can choose the wrong magnetic order, or give one to a crystal that really has none."], "structure": {"cell": {"a": 7.644, "b": 13.23, "c": 8.425, "beta": 107.56}, "sites": [["Na", "2a", 0, -0.0014, 0], ["Na", "2a", 0, 0.3334, 0], ["Na", "2a", 0, 0.6676, 0], ["Na", "2b", 0, 0.5, 0.5], ["Eu", "2b", 0, 0.8332, 0.5], ["Ge", "4c", 0.0503, 0.1664, 0.6527], ["Te", "4c", 0.2411, 0.1662, 0.2521], ["Te", "4c", 0.2433, 0.3284, 0.7477], ["Te", "4c", 0.2445, 0.0049, 0.7489]], "relaxed_in": "r²SCAN+rVV10", "starting_structure": "a guess, made by putting other elements into another crystal's structure, and relaxing or resizing it with learned potentials"}, "values": {"mean_charges_e": {"Na": 0.85, "Eu": 1.45, "Ge": 0.39, "Te": -0.94}, "mean_basin_volumes_Å3": {"Na": 10.4, "Eu": 22.4, "Ge": 19.7, "Te": 50.5}}, "ground_state": {"method": "r²SCAN+rVV10", "program": "our DFT code", "energy_above_hull_meV_per_atom": 0, "magnetic_order": "antiferromagnetic"}, "notes_on_the_results": {"notes": ["The remaining notes are on the crystal's structure and ground state.", "The spins lie 7.6 Å or more apart and hardly couple, so they would be paramagnetic at all but the lowest temperatures."]}, "run_times": {"this_property": ["Our DFT code, r²SCAN+rVV10 single point with Bader charges (26 atoms, 48 k-points, spin-polarised): 6.9 min on 16 vCPUs (Intel Xeon)."]}}